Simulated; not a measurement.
{"formula": "La2Pt5Cu5", "space_group": "Pmmm", "property": "orbital make-up of the electronic states", "method": {"name": "r²SCAN, with Löwdin's projections of the states", "program": "our DFT code", "known_error": "In our tests on 61 crystals, our DFT code and VASP agreed within 0.05 eV on a centre and 1 point on a share nine times in ten, but another choice of orbitals often changes a share by 10 to 60% of itself, and typically moves a centre by 0.1 eV, or by 0.3 for an early metal's d and 0.7 for a metal's p."}, "notes": ["Our DFT code projects the states on free atoms' orbitals, made orthogonal by Löwdin's method, and our own script averages over energy, so counts and shares are approximate.", "A shell's centre is the mean energy of the middle 80% of its filled states, over all its element's atoms, and its marks are the means around their 10% and 90% points. Its count includes its share of the bonds, so a formally empty shell has one too.", "Energies are from the Fermi level, and states are counted down to −12 eV, or −17 for La 5d. A shell may have gaps between its marks, so its centre is a mean and needn't be a level. Weight in a distant band can pull a mark far out, and the centre too.", "Densities of states are of both spins, and are converged to about 5%, except beside narrow peaks and in dips. Those at the Fermi level are averaged over about 0.1 eV, so beside a steep edge they take in its tail.", "The rest of the states lies in shells that aren't named, such as most elements' outer s, or in no orbital, as between the atoms. Most metals' empty p shells aren't projected on, so their neighbours' counts and shares take in part of that weight.", "The d shell of La is wide enough to take in part of the neighbours' states, so its weight in the filled states and at the Fermi level can be too high.", "The f shell of La is empty in the free atom, so its count is mixed in from other states, and its weight in the filled states and at the Fermi level depends much on the projection.", "These states are calculated without spin–orbit coupling, which would split Pt 5d."], "caution": "The crystal's structure or ground state is in some doubt; see the notes after the results.", "structure": {"cell": {"a": 4.068, "b": 5.492, "c": 9.094}, "sites": [["La", "1a", 0, 0, 0], ["La", "1g", 0, 0.5, 0.5], ["Pt", "1d", 0.5, 0, 0.5], ["Pt", "4v", 0.5, 0.2503, 0.2407], ["Cu", "1f", 0.5, 0.5, 0], ["Cu", "2q", 0, 0, 0.3307], ["Cu", "2r", 0, 0.5, 0.1551]], "relaxed_in": "r²SCAN", "starting_structure": "a guess, made by putting other elements into another crystal's structure, and relaxing or resizing it with learned potentials"}, "values": {"filled_shells": {"La 5d": {"electrons_per_atom": 2.1, "centre_eV": -3.43, "lower_mark_eV": -6.0, "upper_mark_eV": -0.7}, "La 4f": {"electrons_per_atom": 0.2, "centre_eV": -2.49, "lower_mark_eV": -4.8, "upper_mark_eV": -0.6}, "Pt 5d": {"electrons_per_atom": 9.1, "centre_eV": -3.38, "lower_mark_eV": -5.4, "upper_mark_eV": -1.3}, "Cu 3d": {"electrons_per_atom": 9.7, "centre_eV": -2.97, "lower_mark_eV": -4.5, "upper_mark_eV": -1.7}}, "states_at_the_fermi_level_per_eV_per_atom": 0.41, "mean_states_per_eV_per_atom_in_ranges_from_the_fermi_level": {"−1.5 to 0 eV": 0.64, "−0.3 to 0 eV": 0.41, "0 to 0.3 eV": 0.37, "0 to 1.5 eV": 0.46}, "shares_at_the_fermi_level_percent": {"Pt 5d": 29, "La 5d": 22, "Cu 3d": 11, "La 4f": 2, "the rest": 37}, "states_at_the_fermi_level_per_eV_per_atom_of_its_element": {"La 5d": 0.53, "La 4f": 0.057, "Pt 5d": 0.28, "Cu 3d": 0.11}}, "ground_state": {"method": "r²SCAN", "program": "our DFT code", "energy_above_hull_meV_per_atom": 2, "magnetic_order": "none"}, "notes_on_the_results": {"notes": ["Within 1.5 eV of the Fermi level the density of states, per eV and atom and averaged over about 0.1 eV, is highest (1.05) at the lower end of that range. Within 1.5 eV of the Fermi level it is lowest (0.31) at +0.45 eV.", "The remaining notes are on the crystal's structure and ground state.", "Learned potentials relaxed some other structures of this formula and put them higher, and DFT didn't calculate them, so one may still be lower."]}, "run_times": {"this_property": ["Our DFT code, r²SCAN single point with density of states (12 atoms, 252 k-points, 1,536-point k-mesh for the density of states): 59 s on 16 vCPUs (AMD EPYC)."]}}